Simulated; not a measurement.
{"reaction": "Ta(CH3O)5 + N2H4 → Ta(NH2NH)(CH3O)4 + CH3OH", "what": "Protolysis in the gas: the NH2NH of N2H4 takes the place of CH3O on Ta, and that leaves with its H.", "about": "One reaction of two uncharged molecules in the gas. The first is a precursor for atomic layer or chemical vapour deposition, a fragment of one or the product of its earlier exchanges, and the other a co-reactant, etchant, by-product or radical that it may meet. Such reactions run where doses overlap, and are only analogues of those on a surface. The reaction was listed by rule, so the same pair may react faster in another way, and its molecules may never have been made. Each is taken as a monomer, though some, such as BH3 and many of Al's, dimerise. Formulas show which atoms are joined, and no multiple bonds.", "method": {"program": "PySCF 2.15.1, in Gaussian basis sets with density fitting. Elements beyond Kr have scalar-relativistic core potentials, and lighter ones no relativity.", "search": "The learned potential OrbMol-v2 searched each molecule's shapes, conformers and spins. It sought the path from random guesses with the bonds half made, and by drawing the free molecules together, and followed each saddle down on both sides. Isomers of one complex are taken to interconvert freely.", "structures": "The lowest few forms of each molecule and the lowest path's saddles were relaxed in ωB97X-D3(BJ), in def2-TZVP with def2-SVP on C and H. So were that path's intermediates, and the reactants' complex and the deepest one where the potential binds them by over 34 kJ/mol, in one whole spin. That functional also gave the harmonic vibrations (by finite differences), the dipoles, the Mayer bond orders and the Hirshfeld charges, whose free atoms are spherical, spin-restricted Hartree–Fock ones.", "energies": "Single points on those structures in def2-TZVPD, with no counterpoise correction. ωB97M-V is the main method, and each molecule has the spin that is lowest in it. Open shells are unrestricted, and so is a singlet saddle, pair's complex or molecule with a partly filled d shell, where ωB97X-D3(BJ) finds that lower. Those states were tested for stability only in that functional, from which the others start. The d⁰ molecules of Cr, Ru and Os were tested too, unless a doubt says otherwise, but are taken as open shells only where all four functionals prefer that by 8 kJ/mol or more, since exact exchange favours it. Other singlet molecules are restricted and untested. r²SCAN has no exact exchange, and usually puts barriers too low. Spin–orbit coupling is left out, but for the levels of free O, OH and halogen atoms, which are from separate first-order PBE0 runs in our DFT code.", "thermal_terms": "Ideal gases at 1 bar, of rigid rotors with unscaled harmonic vibrations, each in one conformer. The entropy of modes under about 100 cm⁻¹ is damped by Grimme's formula. All the methods share these terms.", "rates": "Transition-state theory from the free reactants over each saddle, with Eckart's tunnelling. That is in series with their meeting, as hard spheres 5 Å across, and with the products' parting, by detailed balance with such a meeting (or for a single product, with its falling apart at kT/h). They're forward rates, in the limit of high pressure, with any complex in a steady state. An error of 10 kJ/mol changes one eightfold at 300 °C. The shared entropies' error can be tenfold too, and isn't in the spread."}, "known_errors": ["Against measurements on small molecules, ωB97M-V missed three of our five marks. Its reaction enthalpies are off by 7 kJ/mol on average (8%) in 27 cases with no transition metal, which passed, and by 20 (24%) in 14 with one, which missed. Its 16 rates of abstraction are off threefold on average, which passed. Its 12 other rates are off twentyfold, and their changes between like cases by 106%, which missed. The worst are its only two of transition metals: Ti(NMe2)4 with NH3 is ten million times too slow, for no known reason, and Fe(CO)4 with H2, which changes spin, 20,000 times too fast. Its 20 activation energies are off by 7 kJ/mol (42%), which missed. In that order CCSD(T), which lacks that Ti case, is off by 6%, 16%, elevenfold, eightfold and 21%. Four more cases have no calculated rate. Nearly all the rates are of silanes and germanes, and none is of Mo, W, Ru, Rh or Ir, nor of an exchange between centres, a silylation, an addition to an oxo or a transfer of O.", "In 47 random cases with a rate, most of them small, a separate search from other random starts gave one over ten times higher in 1 (2%), by 300,000 times, and over ten times lower in 2.", "DFT refines only the potential's lowest saddle for a stage, unless that fails. "], "molecules": {"Ta(CH3O)5": {"spin": "singlet", "reacting_bonds": ["Ta–O 1.92 Å, order 1.05"], "charges_e": ["Ta +0.87"], "dipole_D": 1.15, "symmetry_number": 1}, "N2H4": {"spin": "singlet", "reacting_bonds": ["H–N 1.02 Å, order 0.99"], "dipole_D": 2.04, "symmetry_number": 2}, "Ta(NH2NH)(CH3O)4": {"spin": "singlet", "reacting_bonds": ["Ta–N 2.01 Å, order 0.96; summed over that group's 2 donor atoms, 1.37"], "charges_e": ["Ta +0.79"], "dipole_D": 2.35, "symmetry_number": 1}, "CH3OH": {"spin": "singlet", "reacting_bonds": ["H–O 0.96 Å, order 0.98"], "dipole_D": 1.78, "symmetry_number": 1}}, "reaction_enthalpy_at_298_K_kJ_mol": {"ωB97M-V": 32.3, "PW6B95-D3(BJ)": 30.6, "PBE0-D3(BJ)": 30.4, "r²SCAN-D4": 32.4, "range": "2.0 kJ/mol, 6% of their mean size", "signs": "agree"}, "of_which_zero_point_kJ_mol": -0.9, "reaction_entropy_at_298_K_J_mol_K": -21.4, "ωB97M-V_reaction_free_energy_at_1_bar_kJ_mol": {"100 °C": 39.7, "200 °C": 40.9, "300 °C": 41.9, "400 °C": 42.7}, "paths": [{"whole_spin": "singlet", "tries": 200, "path": "The lowest found. A lower one may exist.", "stages": [{"saddle_between": "the reactants' complex and the products' complex, by descents on the potential, whose saddle is like this one", "imaginary_mode_cm-1": "646i", "enthalpy_over_the_free_reactants_at_298_K_kJ_mol": {"ωB97M-V": 6.5, "PW6B95-D3(BJ)": 11.9, "PBE0-D3(BJ)": 4.2, "r²SCAN-D4": -0.9, "range": "12.8 kJ/mol, of values near zero", "signs": "too near zero to tell"}, "of_which_zero_point_kJ_mol": -3.9, "entropy_at_298_K_J_mol_K": -181.1, "parting": ["Ta–O 2.26 Å, order 0.46", "H–N 1.43 Å, order 0.33"], "forming": ["Ta–N 2.19 Å, order 0.73; summed over that group's 2 donor atoms, 0.76", "H–O 1.12 Å, order 0.59"], "charge_on_the_first_reactants_atoms_e": 0.03, "structure_Å": "Ta 0.00 0.00 0.00; C -2.67 1.39 0.73; H -2.09 2.00 1.44; H -3.43 0.81 1.28; H -3.18 2.05 0.02; O -1.82 0.51 0.03; C 2.99 -1.24 -0.59; H 2.44 -1.88 -1.30; H 3.96 -0.95 -1.03; H 3.19 -1.83 0.32; O 2.24 -0.09 -0.24; C 1.55 1.71 2.10; H 2.29 2.22 1.46; H 2.04 0.85 2.58; H 1.22 2.42 2.88; O 0.45 1.30 1.34; C 0.35 -2.91 1.04; H 1.33 -3.18 1.47; H -0.43 -3.45 1.60; H 0.32 -3.23 -0.02; O 0.13 -1.53 1.14; C 0.17 -1.31 -2.92; H 0.23 -2.39 -3.14; H -0.63 -0.87 -3.54; H 1.13 -0.85 -3.22; O -0.08 -1.11 -1.56; N 0.92 2.83 -1.19; H 1.89 3.06 -0.97; H 0.39 3.04 -0.35; N 0.83 1.42 -1.44; H 0.49 1.32 -2.39; H 1.94 0.62 -1.03"}], "lowest_complexes_found": [{"what": "the reactants' complex", "enthalpy_over_the_free_reactants_at_298_K_kJ_mol": {"ωB97M-V": -80.4, "PW6B95-D3(BJ)": -73.1, "PBE0-D3(BJ)": -77.0, "r²SCAN-D4": -79.7, "range": "7.3 kJ/mol, 9% of their mean size", "signs": "agree"}, "entropy_at_298_K_J_mol_K": -163.6, "parting": ["Ta–O 1.99 Å, order 0.88", "H–N 1.02 Å, order 0.97"], "forming": ["Ta–N 2.38 Å, order 0.39; summed over that group's 2 donor atoms, 0.43", "H–O 2.02 Å, order 0.04"], "charge_on_the_first_reactants_atoms_e": -0.2}]}], "rates": {"°C": [100, 200, 300, 400], "log10_rate_constant_cm3_per_molecule_and_s": {"ωB97M-V": [-16.8, -16.4, -16.2, -15.9], "PW6B95-D3(BJ)": [-17.6, -17.0, -16.6, -16.3], "PBE0-D3(BJ)": [-16.5, -16.2, -15.9, -15.7], "r²SCAN-D4": [-15.8, -15.6, -15.5, -15.3], "range": [1.8, 1.4, 1.1, 1.0]}, "ωB97M-V_log10_chance_per_collision": [-7.4, -7.1, -6.9, -6.7], "ωB97M-V_limited_at_300_°C_by": "a saddle", "ωB97M-V_tunnelling_factor_at_the_highest_saddle": [1.0, 1.0, 1.0, 1.0]}, "run_times": ["search over shapes, conformers and spins, with the learned potential OrbMol-v2, 2 runs (26 atoms): 172 to 218 s each on 16 vCPUs (AMD EPYC).", "ωB97X-D3(BJ) relaxations and vibrations, and single points in four functionals, in PySCF, 2 runs (26 atoms): 2,160 to 4,841 s each on 16 vCPUs (AMD EPYC).", "search over shapes, conformers and spins, with the learned potential OrbMol-v2, 2 runs (6 atoms): 12 to 16 s each on 4 vCPUs (AMD EPYC).", "ωB97X-D3(BJ) relaxations and vibrations, and single points in four functionals, in PySCF, 2 runs (6 atoms): 31 to 35 s each on 4 vCPUs (AMD EPYC).", "search for a reaction's path, with the learned potential OrbMol-v2, 2 runs (32 atoms): 1,808 to 2,013 s each on 16 vCPUs (AMD EPYC).", "ωB97X-D3(BJ) saddle search and vibrations, and single points in four functionals, in PySCF (32 atoms): 5,268 s on 16 vCPUs (AMD EPYC).", "ωB97X-D3(BJ) relaxation of a complex, its vibrations, and single points in four functionals, in PySCF (32 atoms): 4,746 s on 16 vCPUs (AMD EPYC)."]}